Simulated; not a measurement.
{"formula": "Sc2PdSn2", "space_group": "C2/m", "property": "magnetic ground state among collinear orders", "method": {"name": "r²SCAN", "program": "dft", "known_error": "On metals with no moment on V to Ni or in an f shell in our tests, it told rightly whether a magnet has a net moment or is an antiferromagnet in 4 of 7, gave moments to 7 of 18 that have no magnetic order, and made weak magnets' moments several times too large. Its competing phases and elements may have used any of our builds. Put on one zero, their energies agreed within 0.13 meV per atom in nine of ten, but about one magnetic run in fifty ended in another state."}, "notes": ["The moments are spins alone, and a site's is that within a sphere whose radius is about 0.4 of its atom's shortest bond.", "A label such as Sc2 counts that element's sites, in the structure's order.", "The values with spin–orbit coupling rest on a further run, with no atom moved and the spins started along c. All the others leave it out.", "The polarisation is averaged over about 0.1 eV."], "caution": "Some of these results are doubtful; see the notes after them.", "values": {"magnetic_order": "ferromagnetic", "kind_of_order_is_decided_in_this_method": false, "net_moment_μB_per_formula_unit": 0.27, "magnetisation_T": 0.029, "site_moments_μB": {"Sc2": 0.14}, "spin_polarisation_at_fermi_level_percent": 18, "with_spin_orbit": {"sizes_of_spin_moments_μB": {"Sc": {"from": 0.03, "to": 0.16}}, "net_spin_moment_μB_per_formula_unit": 0.33}, "without_it_on_the_same_k_points": {"sizes_of_spin_moments_μB": {"Sc": {"from": 0.03, "to": 0.16}}, "net_spin_moment_μB_per_formula_unit": 0.33}, "list_of_orders": [{"order": "parallel spins", "energy_meV_per_magnetic_atom": 0}, {"order": "no moments", "energy_meV_per_magnetic_atom": 1.1}]}, "structure": {"cell": {"a": 10.589, "b": 4.394, "c": 10.305, "beta": 115.29}, "sites": [["Sc", "4i", -0.0125, 0, 0.1659], ["Sc", "4i", 0.1714, 0, 0.6088], ["Pd", "4i", 0.2911, 0, 0.1653], ["Sn", "4i", 0.3515, 0, 0.9273], ["Sn", "4i", 0.4546, 0, 0.6164]], "relaxed_in": "r²SCAN", "starting_structure": "a guess, made by putting other elements into a known structure and scaling its cell"}, "ground_state": {"method": "r²SCAN", "program": "dft", "energy_above_hull_meV_per_atom": 60}, "notes_on_the_results": {"notes": ["By their coarse meshes of k-points, the list's energies can be several meV off.", "The magnetic order is undecided, since the lowest states are too close to rank with confidence. The values are for one of them. DFT often gives a metal weak moments that the real one lacks, so this one's may not be real.", "This is the lowest state found from seven collinear starts. The list's distances and energies, per magnetic atom, are from rougher runs with fewer k-points, on the structure relaxed from parallel spins. With the full k-points, and relaxed only where that promised a gain, the best other state lies 3.5 meV per magnetic atom higher. The atoms that count as magnetic here are half of the Sc."]}}